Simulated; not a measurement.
{"reaction": "ScCp2Cl + Al(CH3)3 → Sc(CH3)CpCl + Al(CH3)2Cp", "what": "Exchange of ligands in the gas: Cp on Sc changes places with CH3 on the Al of Al(CH3)3.", "abbreviations": {"Cp": "cyclopentadienyl, C5H5"}, "about": "One reaction of two uncharged molecules in the gas. The first is a precursor for atomic layer or chemical vapour deposition, a fragment of one or the product of its earlier exchanges, and the other a co-reactant, etchant, by-product or radical that it may meet. Such reactions run where doses overlap, and are only analogues of those on a surface. The reaction was listed by rule, so the same pair may react faster in another way, and its molecules may never have been made. Each is taken as a monomer, though some, such as BH3 and many of Al's, dimerise. Formulas show which atoms are joined, and no multiple bonds.", "method": {"program": "PySCF 2.15.1, in Gaussian basis sets with density fitting. Elements beyond Kr have scalar-relativistic core potentials, and lighter ones no relativity.", "search": "The learned potential OrbMol-v2 searched each molecule's shapes, conformers and spins. It sought the path from random guesses with the bonds half made, and by drawing the free molecules together, and followed each saddle down on both sides. Isomers of one complex are taken to interconvert freely.", "structures": "The lowest few forms of each molecule and the lowest path's saddles were relaxed in ωB97X-D3(BJ), in def2-TZVP with def2-SVP on C and H. So were that path's intermediates, and the reactants' complex and the deepest one where the potential binds them by over 34 kJ/mol, in one whole spin. That functional also gave the harmonic vibrations (by finite differences), the dipoles, the Mayer bond orders and the Hirshfeld charges, whose free atoms are spherical, spin-restricted Hartree–Fock ones.", "energies": "Single points on those structures in def2-TZVPD, with no counterpoise correction. ωB97M-V is the main method, and each molecule has the spin that is lowest in it. Open shells are unrestricted, and so is a singlet saddle, pair's complex or molecule with a partly filled d shell, where ωB97X-D3(BJ) finds that lower. Those states were tested for stability only in that functional, from which the others start. The d⁰ molecules of Cr, Ru and Os were tested too, unless a doubt says otherwise, but are taken as open shells only where all four functionals prefer that by 8 kJ/mol or more, since exact exchange favours it. Other singlet molecules are restricted and untested. r²SCAN has no exact exchange, and usually puts barriers too low. Spin–orbit coupling is left out, but for the levels of free O, OH and halogen atoms, which are from separate first-order PBE0 runs in our DFT code.", "thermal_terms": "Ideal gases at 1 bar, of rigid rotors with unscaled harmonic vibrations, each in one conformer. The entropy of modes under about 100 cm⁻¹ is damped by Grimme's formula. All the methods share these terms.", "rates": "Transition-state theory from the free reactants over each saddle, with Eckart's tunnelling. That is in series with their meeting, as hard spheres 5 Å across, and with the products' parting, by detailed balance with such a meeting (or for a single product, with its falling apart at kT/h). They're forward rates, in the limit of high pressure, with any complex in a steady state. An error of 10 kJ/mol changes one eightfold at 300 °C. The shared entropies' error can be tenfold too, and isn't in the spread."}, "known_errors": ["Against measurements on small molecules, ωB97M-V missed three of our five marks. Its reaction enthalpies are off by 7 kJ/mol on average (8%) in 27 cases with no transition metal, which passed, and by 20 (24%) in 14 with one, which missed. Its 16 rates of abstraction are off threefold on average, which passed. Its 12 other rates are off twentyfold, and their changes between like cases by 106%, which missed. The worst are its only two of transition metals: Ti(NMe2)4 with NH3 is ten million times too slow, for no known reason, and Fe(CO)4 with H2, which changes spin, 20,000 times too fast. Its 20 activation energies are off by 7 kJ/mol (42%), which missed. In that order CCSD(T), which lacks that Ti case, is off by 6%, 16%, elevenfold, eightfold and 21%. Four more cases have no calculated rate. Nearly all the rates are of silanes and germanes, and none is of Mo, W, Ru, Rh or Ir, nor of an exchange between centres, a silylation, an addition to an oxo or a transfer of O.", "In 47 random cases with a rate, most of them small, a separate search from other random starts gave one over ten times higher in 1 (2%), by 300,000 times, and over ten times lower in 2.", "DFT refines only the potential's lowest saddle for a stage, unless that fails. "], "molecules": {"ScCp2Cl": {"spin": "singlet", "reacting_bonds": ["Sc–C 2.44 Å, order 0.37; summed over that group's 5 donor atoms, 1.82"], "charges_e": ["Sc +0.44"], "dipole_D": 3.62, "symmetry_number": 1}, "Al(CH3)3": {"spin": "singlet", "reacting_bonds": ["Al–C 1.96 Å, order 1.05"], "dipole_D": 0.01, "symmetry_number": 6}, "Sc(CH3)CpCl": {"spin": "singlet", "reacting_bonds": ["Sc–C 2.18 Å, order 1.04"], "charges_e": ["Sc +0.58"], "dipole_D": 3.03, "symmetry_number": 1}, "Al(CH3)2Cp": {"spin": "singlet", "reacting_bonds": ["Al–C 2.26 Å, order 0.42; summed over that group's 5 donor atoms, 1.88"], "charges_e": ["Al +0.50"], "dipole_D": 0.93, "symmetry_number": 1}}, "reaction_enthalpy_at_298_K_kJ_mol": {"ωB97M-V": 143.7, "PW6B95-D3(BJ)": 143.9, "PBE0-D3(BJ)": 141.8, "r²SCAN-D4": 143.1, "range": "2.1 kJ/mol, 1% of their mean size", "signs": "agree"}, "of_which_zero_point_kJ_mol": -4.9, "ωB97M-V_reaction_free_energy_at_1_bar_kJ_mol": {"100 °C": 136.2, "200 °C": 134.3, "300 °C": 132.4, "400 °C": 130.5}, "paths": [{"whole_spin": "singlet", "tries": 88, "path": "The lowest found. A lower one may exist.", "stages": [{"no_barrier": "On the potential the free reactants can fall together into an intermediate with both the old and the new bonds with no barrier. ωB97X-D3(BJ) single points at 19 places on that approach, from +6 to -56 kJ/mol over those molecules in their lowest spins, show none over 4 kJ/mol, though one between two of them wouldn't show, and that functional and basis tend to bind more than ωB97M-V does."}, {"no_barrier": "On the potential the free products can fall together into an intermediate with both the old and the new bonds with no barrier. ωB97X-D3(BJ) single points at 18 places on that approach, from +6 to -203 kJ/mol over those molecules in their lowest spins, show none over 4 kJ/mol, though one between two of them wouldn't show, and that functional and basis tend to bind more than ωB97M-V does."}], "lowest_complexes_found": [{"what": "the reactants' complex", "enthalpy_over_the_free_reactants_at_298_K_kJ_mol": {"ωB97M-V": -112.9, "PW6B95-D3(BJ)": -120.7, "PBE0-D3(BJ)": -113.0, "r²SCAN-D4": -112.9, "range": "7.8 kJ/mol, 7% of their mean size", "signs": "agree"}, "entropy_at_298_K_J_mol_K": -214.9, "parting": ["Sc–C 2.44 Å, order 0.41; summed over that group's 5 donor atoms, 1.97", "Al–C 2.06 Å, order 0.67"], "forming": ["Sc–C 2.47 Å, order 0.50", "Al–C 3.73 Å, order 0.00"], "other_bonds_between_the_two": ["Cl–Al 2.28 Å, order 0.58"], "charge_on_the_first_reactants_atoms_e": 0.13}, {"what": "an intermediate with both the old and the new bonds", "enthalpy_over_the_free_reactants_at_298_K_kJ_mol": {"ωB97M-V": -32.8, "PW6B95-D3(BJ)": -44.0, "PBE0-D3(BJ)": -36.7, "r²SCAN-D4": -38.0, "range": "11.2 kJ/mol, 30% of their mean size", "signs": "agree"}, "entropy_at_298_K_J_mol_K": -211.0, "parting": ["Sc–C 2.48 Å, order 0.37; summed over that group's 5 donor atoms, 1.49", "Al–C 2.01 Å, order 0.78"], "forming": ["Sc–C 2.49 Å, order 0.48", "Al–C 2.31 Å, order 0.32; summed over that group's 5 donor atoms, 0.36"], "other_bonds_between_the_two": ["Sc–Al 3.00 Å, order 0.13"], "charge_on_the_first_reactants_atoms_e": 0.04}]}], "rates": {"no_saddle": "The methods enter only by the reaction's free energy, so their agreement says nothing of the rate's error.", "°C": [100, 200, 300, 400], "log10_rate_constant_cm3_per_molecule_and_s": {"ωB97M-V": [-28.6, -24.4, -21.6, -19.6], "PW6B95-D3(BJ)": [-28.7, -24.4, -21.6, -19.6], "PBE0-D3(BJ)": [-28.4, -24.2, -21.4, -19.4], "r²SCAN-D4": [-28.6, -24.3, -21.5, -19.5], "range": [0.3, 0.2, 0.2, 0.2]}, "ωB97M-V_log10_chance_per_collision": [-19.1, -14.9, -12.1, -10.2], "ωB97M-V_limited_at_300_°C_by": "the products' parting, so this is only a ceiling, and the need to line up can make the real rate far lower"}, "run_times": ["search over shapes, conformers and spins, with the learned potential OrbMol-v2, 4 runs (13 to 22 atoms): 26 to 123 s each on 4 vCPUs (AMD EPYC).", "ωB97X-D3(BJ) relaxations and vibrations, and single points in four functionals, in PySCF, 3 runs (16 to 22 atoms): 802 to 3,565 s each on 8 vCPUs (AMD EPYC).", "ωB97X-D3(BJ) relaxations and vibrations, and single points in four functionals, in PySCF (13 atoms): 320 s on 4 vCPUs (AMD EPYC).", "search for a reaction's path, with the learned potential OrbMol-v2 (35 atoms): 2,411 s on 16 vCPUs (AMD EPYC).", "ωB97X-D3(BJ) single points along a path, in PySCF, 2 runs (35 atoms): 1,067 to 1,150 s each on 16 vCPUs (AMD EPYC).", "ωB97X-D3(BJ) relaxation of a complex, its vibrations, and single points in four functionals, in PySCF, 2 runs (35 atoms): 7,498 to 9,245 s each on 16 vCPUs (AMD EPYC)."]}